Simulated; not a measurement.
{"formula": "AgOs2O2Br6", "space_group": "Cm", "property": "plasma frequency and Fermi velocity", "method": {"name": "r²SCAN+rVV10", "program": "The DFT code and BoltzTraP2 26.3.1", "known_error": "In our tests on 28 metals, its plasma frequencies missed the measured ones by 13% in the median and were mostly too high, most of all in the magnets Fe and FeSn, at 1.7 and 2.6 times the measured."}, "notes": ["BoltzTraP2 interpolated the bands from 663 irreducible k-points. The sums over the Fermi surface are at 300 K, without spin–orbit coupling. The plasma frequency is Drude's, unscreened. All electrons are taken to have one mean free path λ, which isn't calculated. Correlations that make electrons heavier are left out."], "caution": "Some of these results are doubtful; see the notes after them.", "values": {"plasma_frequency_eV": 2.9, "rms_fermi_velocity_1e5_m_per_s": 3.84, "resistivity_times_mean_free_path_1e-16_ohm_m2": 28.1, "lowest_plasma_frequency_eV": 0.63, "highest_plasma_frequency_eV": 4.93, "resistivity_times_mean_free_path_along_best_axis_1e-16_ohm_m2": 10.7, "resistivity_times_mean_free_path_along_worst_axis_1e-16_ohm_m2": 181}, "structure": {"cell": {"a": 12.853, "b": 3.669, "c": 11.193, "beta": 108.37}, "sites": [["Ag", "2a", 0, 0, 0], ["Os", "2a", 0.1769, 0, 0.3558], ["Os", "2a", 0.351, 0, 0.6959], ["O", "2a", 0.6783, 0, 0.358], ["O", "2a", 0.8498, 0, 0.6943], ["Br", "2a", 0.1473, 0, 0.5708], ["Br", "2a", 0.2128, 0, 0.1501], ["Br", "2a", 0.3193, 0, 0.9056], ["Br", "2a", 0.3811, 0, 0.4822], ["Br", "2a", 0.5514, 0, 0.8142], ["Br", "2a", 0.9771, 0, 0.2427]], "relaxed_in": "r²SCAN+rVV10", "starting_structure": "a guess, made by putting other elements into another crystal's structure, and relaxing or resizing it with learned potentials"}, "ground_state": {"method": "r²SCAN+rVV10", "program": "dft", "energy_above_hull_meV_per_atom": 0, "magnetic_order": "none"}, "notes_on_the_results": {"notes": ["The plasma frequency is 4.93 eV along b, 0.74 at 2° from [101] and 0.63 at 11° from [10−1], with a root mean square of 2.90. On their own k-mesh, these sums have 0.50 states per eV and atom at the Fermi level.", "The resistivity times λ is 10.7 × 10⁻¹⁶ Ω m² along b, 130 at 6° from [101] and 181 at 14° from [10−1], with a harmonic mean of 28.1.", "Its free electrons move almost only along one direction. Such a metal often opens a gap by a Peierls distortion, which needs a larger cell or less symmetry than the relaxation allows."]}, "run_times": {"this_property": ["r²SCAN+rVV10 single point with band energies, 5 runs (11 atoms, 225 k-points): from 11 s (bands at 111 k-points) to 33 s (bands at 320 k-points) on 16 vCPUs, summing to 2.1 min.", "BoltzTraP2, band interpolation and Boltzmann transport, 3 runs (11 atoms, 6 bands): from 3 s (111 irreducible k-points) to 4 s (663 irreducible k-points) on 4 vCPUs (AMD EPYC), summing to 11 s.", "Together these used 35 vCPU-minutes."]}}